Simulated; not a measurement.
{"material": "C2/m SrBi₂O₄(100) on Fd-3m C(110)", "family": "junctions of semiconductors and insulators", "design": {"substrate": "C", "film": "SrBi2O4", "fit": 1}, "method": "One abrupt interface between two stoichiometric slabs in vacuum, at 0 K, with the film strained to the substrate. Indices are on the axes of each space group's standard setting. Each crystal was relaxed beforehand in r²SCAN+rVV10 in VASP. The learned potential PET-MAD ranked its faces and endings, and with D3 chose the arrangement, and but for magnetic metals and some other magnets set the film's thinning and inner displacements and each slab's far face, which DFT holds as they are. r²SCAN+rVV10 in our DFT code (PAW, 480 eV, dipole correction) relaxed up to 6 Å on each side of the interface, and the same atoms of each slab alone, for up to three pairs of endings. The values are those of the pair with the highest work of separation less the cost of its two cuts, which is the potential's less what the bare slabs gain in DFT. A bare slab of diamond, Si, Ge or SiC is then run again, as a single point, from alternating spins on its atoms that lack a fourth neighbour. If that lowers it by over 0.02 J/m², the joined cell is run from the same start. A cell that spin lowers by over 0.005 J/m², and leaves with a force of over 0.3 eV/Å, is relaxed again with it, and each cell's lowest state counts. That is done for the first pair of endings, and for any other that trails it by less than the first's bare slabs gain plus 0.15 J/m², and their ranking then counts each joined cell's gain too. Band edges are those of the unstrained bulk crystals in HSE06, plus any spin–orbit shift, lined up by the atoms' potentials in each slab's middle, and followed to the interface along any field there. The spin–orbit shifts of SrBi₂O₄ are HSE06's own, on that build. They're how far the whole zone's edges move, against the mean potential, when the coupling is turned on.", "check_against_measurements": {"summary": "The valence offsets were compared with published measurements on 103 pairs, whatever face was measured, and the conduction offsets on 40, many of them derived from measured gaps. They were 0.91 and 0.93 eV off (root mean square). Half of the valence offsets were within 0.38 eV, but 19 missed by over 1 eV, and the worst by 3.9 eV. Sorted afterwards, those with a face that is said to be made neutral by a partly filled plane, or with a warning of a field, did no better than predicting no change, and those with a gap of over 6 eV were about 1.2 eV off. The work and the dipole are unchecked. About a fifth of the library was added after this comparison: most of its magnets, ordered alloys and semimetals, every crystal of over 24 atoms, and those with Pr, Nd or a noble gas.", "properties": {"valence offset": {"bar": "missed, with a mean error in a change of 0.92 eV, against a bar of 0.35 and 1.76 for predicting no change", "least_change_taken_as_resolved": "0.95 eV"}, "conduction offset": {"bar": "missed, with a mean error in a change of 0.70 eV, against a bar of 0.35 and 1.42 for predicting no change", "least_change_taken_as_resolved": "0.95 eV"}}}, "known_limit": "Our DFT code often warns that a k-mesh, which is shifted off Γ, lacks the crystal's symmetry. For 107 bulk crystals with that warning, the HSE06 gaps were within 0.1 eV of VASP's. Its effect on the slabs is untested.", "warnings": ["Nothing tests how far the two crystals would react in time, or whether this interface could be grown. Other faces, endings or oxygen contents can give very different values."], "caution": "Some of these results are doubtful; see the notes after them.", "substrate": {"formula": "C", "space_group": "Fd-3m", "lattice_lengths_A": [3.559, 3.559, 3.559], "face": "(110)", "cells_in_the_ending": 1, "outer_planes_before_relaxing": "C₂, C₂ at 1.3 Å, C₂ at 2.5 Å", "hse06_gap_eV": 5.3, "r2scan_rvv10_gap_without_spin_orbit_coupling_eV": 4.34, "spin_orbit_coupling_included": false, "bare_ionisation_energy_eV": 6.65, "bare_electron_affinity_eV": 1.35}, "film": {"formula": "SrBi2O4", "space_group": "C2/m", "lattice_lengths_A": [19.207, 4.337, 6.036], "face": "(100)", "cells_in_the_ending": 1, "outer_planes_before_relaxing": "BiO₂, Bi at 0.4 Å, O at 1.9 Å, O at 2.5 Å", "on_the_relaxed_bare_face": "each element's outermost atom lies at a depth of 0.0 Å for Bi, 0.3 Å for O and 3.1 Å for Sr", "note": "The lattice lengths are the unstrained crystal's, and the bare levels the strained film's.", "hse06_gap_eV": 3.5, "r2scan_rvv10_gap_without_spin_orbit_coupling_eV": 2.99, "spin_orbit_coupling_included": true, "bare_ionisation_energy_eV": 5.4, "bare_electron_affinity_eV": 1.9}, "fit": "1 cell of SrBi₂O₄(100) on 3 of C(110), with [010] along [1-1-2], in 26.9 Å² and 100 atoms; the film is strained by +2.1% and +0.5% in the plane and −0.7% along its normal", "values": {"valence_offset_eV": null, "conduction_offset_eV": null, "work_of_separation_J_per_m2": null, "shortest_distance_across_A": null, "interface_dipole_eV": null, "alignment": null}, "standard_errors": {}, "definitions": {"valence_offset_eV": "The film's valence edge less the substrate's.", "conduction_offset_eV": "The film's conduction edge less the substrate's.", "work_of_separation_J_per_m2": "The energy to part the interface into two relaxed slabs, with the film still strained.", "shortest_distance_across_A": "The shortest distance between an atom of the substrate and one of the film.", "interface_dipole_eV": "How far joining raises the film's levels against the substrate's, from where a common vacuum level puts them."}, "search": ["C ends, before relaxing and in one cell of its face, in C₂, C₂ at 1.3 Å, C₂ at 2.5 Å", "SrBi₂O₄ ends, before relaxing and in one cell of its face, in BiO₂, Bi at 0.4 Å, O at 1.9 Å, O at 2.5 Å", "the far face of C, away from the interface, is capped with hydrogen, which the count of atoms includes"], "other_endings": [], "bonding": null, "structure": {"cell_A": [[2.516, 3.559, 0.0], [-5.033, 3.559, 0.0], [0.0, 0.0, 44.8]], "symbols": "C C C C C C C C C C C C C C C C C C C C C C H H C C C C C C C C C C C C C C C C C C C C C C H H C C C C C C C C C C C C C C C C C C C C C C H H Bi O O Bi O O Sr Sr O O Bi O O Bi Bi O O Bi O O Sr Sr O O Bi O O Bi", "substrate_atoms": 72, "positions_from_the_learned_potential_A": [[-1.26, 6.21, 7.6], [-2.52, 5.36, 7.6], [-2.52, 4.44, 8.83], [-1.26, 3.56, 8.83], [-1.26, 6.23, 10.09], [-2.52, 5.34, 10.09], [-2.52, 4.45, 11.34], [-1.26, 3.56, 11.34], [-3.77, 2.67, 12.6], [-2.52, 5.34, 12.6], [-2.52, 4.45, 13.86], [-1.26, 3.56, 13.86], [-3.77, 2.67, 15.12], [-2.52, 5.34, 15.12], [-2.52, 4.45, 16.38], [-1.26, 3.56, 16.38], [-1.26, 6.23, 17.65], [-2.52, 5.34, 17.62], [-2.52, 4.44, 18.9], [-1.26, 3.59, 18.89], [-1.25, 6.16, 20.2], [-2.53, 5.37, 20.07], [-3.78, 3.25, 6.69], [-2.52, 4.76, 6.69], [1.26, 2.65, 7.6], [-0.0, 1.8, 7.6], [-0.0, 0.89, 8.83], [-3.78, 3.56, 8.83], [1.26, 2.67, 10.09], [0.0, 1.78, 10.09], [0.0, 0.89, 11.34], [-3.77, 3.56, 11.34], [1.26, 2.67, 12.6], [0.0, 1.78, 12.6], [-0.0, 0.89, 13.86], [-3.77, 3.56, 13.86], [1.26, 2.67, 15.12], [0.0, 1.78, 15.12], [0.0, 0.89, 16.38], [-3.77, 3.56, 16.38], [1.26, 2.67, 17.63], [0.0, 1.78, 17.63], [0.0, 0.86, 18.9], [-3.77, 3.57, 18.92], [1.27, 2.58, 20.07], [-0.02, 1.86, 20.1], [1.26, 3.25, 6.69], [-0.0, 1.2, 6.69], [-1.26, 2.65, 7.6], [-2.52, 1.8, 7.6], [-0.0, 4.44, 8.83], [1.26, 3.56, 8.83], [-1.26, 2.67, 10.09], [0.0, 5.34, 10.09], [0.0, 4.45, 11.34], [1.26, 3.56, 11.34], [-1.26, 2.67, 12.6], [0.0, 5.34, 12.6], [0.0, 4.45, 13.86], [1.26, 3.56, 13.86], [-1.26, 2.67, 15.12], [0.0, 5.34, 15.12], [0.0, 4.45, 16.38], [1.26, 3.56, 16.38], [-1.26, 2.67, 17.62], [-2.52, 1.78, 17.63], [0.0, 4.44, 18.9], [1.25, 3.57, 18.88], [-1.27, 2.6, 20.0], [-2.47, 1.81, 20.12], [-1.26, 3.25, 6.69], [-0.0, 4.76, 6.69], [0.34, 4.88, 38.11], [-1.44, 3.47, 37.83], [-1.39, 6.1, 37.8], [-3.2, 4.71, 37.74], [0.91, 4.48, 36.21], [-3.2, 4.71, 35.73], [-1.23, 3.32, 35.06], [-2.59, 6.95, 34.6], [-0.63, 5.56, 33.95], [0.33, 2.23, 33.43], [-0.59, 5.52, 31.93], [-2.4, 4.14, 31.81], [-2.34, 6.79, 31.8], [0.91, 1.82, 31.52], [-1.52, 3.52, 28.64], [-0.78, 5.68, 28.37], [-3.25, 4.76, 28.35], [-2.54, 6.94, 28.23], [-0.94, 3.11, 26.73], [-2.54, 6.91, 26.2], [-0.52, 5.52, 25.61], [0.64, 1.98, 25.15], [-2.45, 4.11, 24.51], [-1.58, 1.43, 23.59], [-2.13, 4.32, 22.47], [-3.84, 3.2, 21.49], [1.39, 2.23, 22.84], [1.5, 4.09, 21.86]], "relaxed_positions_A": [[-1.26, 6.21, 7.6], [-2.52, 5.36, 7.6], [-2.52, 4.44, 8.83], [-1.26, 3.56, 8.83], [-1.26, 6.23, 10.09], [-2.52, 5.34, 10.09], [-2.52, 4.45, 11.34], [-1.26, 3.56, 11.34], [-3.77, 2.67, 12.6], [-2.52, 5.34, 12.6], [-2.52, 4.45, 13.86], [-1.26, 3.56, 13.86], [-3.77, 2.67, 15.12], [-2.52, 5.34, 15.12], [-2.52, 4.45, 16.38], [-1.26, 3.56, 16.38], [-1.26, 6.22, 17.64], [-2.52, 5.34, 17.63], [-2.52, 4.43, 18.92], [-1.26, 3.6, 18.91], [-1.26, 6.19, 20.19], [-2.55, 5.42, 20.01], [-3.78, 3.25, 6.69], [-2.52, 4.76, 6.69], [1.26, 2.65, 7.6], [-0.0, 1.8, 7.6], [-0.0, 0.89, 8.83], [-3.78, 3.56, 8.83], [1.26, 2.67, 10.09], [0.0, 1.78, 10.09], [0.0, 0.89, 11.34], [-3.77, 3.56, 11.34], [1.26, 2.67, 12.6], [0.0, 1.78, 12.6], [0.0, 0.89, 13.86], [-3.77, 3.56, 13.86], [1.26, 2.67, 15.12], [0.0, 1.78, 15.12], [0.0, 0.89, 16.38], [-3.77, 3.56, 16.38], [1.26, 2.66, 17.63], [-0.0, 1.78, 17.63], [-0.0, 0.85, 18.91], [-3.78, 3.56, 18.91], [1.26, 2.58, 20.04], [-0.02, 1.88, 20.01], [1.26, 3.25, 6.69], [-0.0, 1.2, 6.69], [-1.26, 2.65, 7.6], [-2.52, 1.8, 7.6], [-0.0, 4.44, 8.83], [1.26, 3.56, 8.83], [-1.26, 2.67, 10.09], [0.0, 5.34, 10.09], [0.0, 4.45, 11.34], [1.26, 3.56, 11.34], [-1.26, 2.67, 12.6], [0.0, 5.34, 12.6], [0.0, 4.45, 13.86], [1.26, 3.56, 13.86], [-1.26, 2.67, 15.12], [0.0, 5.34, 15.12], [0.0, 4.45, 16.38], [1.26, 3.56, 16.38], [-1.26, 2.67, 17.63], [-2.51, 1.78, 17.63], [0.0, 4.44, 18.91], [1.26, 3.59, 18.9], [-1.25, 2.58, 20.01], [-2.48, 1.84, 20.09], [-1.26, 3.25, 6.69], [-0.0, 4.76, 6.69], [0.27, 4.95, 38.28], [-1.51, 3.54, 38.0], [-1.46, 6.18, 37.98], [-3.27, 4.78, 37.92], [0.83, 4.55, 36.38], [-3.27, 4.79, 35.9], [-1.3, 3.39, 35.23], [-2.66, 7.02, 34.78], [-0.7, 5.63, 34.12], [0.26, 2.31, 33.61], [-0.67, 5.6, 32.1], [-2.47, 4.22, 31.98], [-2.41, 6.86, 31.97], [0.84, 1.9, 31.7], [-1.59, 3.6, 28.81], [-0.86, 5.75, 28.54], [-3.32, 4.84, 28.53], [-2.61, 7.01, 28.4], [-1.01, 3.19, 26.9], [-2.59, 6.98, 26.39], [-0.59, 5.57, 25.79], [0.55, 2.09, 25.25], [-2.52, 4.15, 24.58], [-1.65, 1.16, 24.02], [-2.26, 4.42, 22.56], [-3.85, 3.25, 21.46], [1.13, 2.14, 22.84], [1.43, 4.19, 22.09]], "largest_force_eV_per_A": 0.295}, "spins_of_the_dangling_bonds": ["from a start with alternating spins, and in our DFT code's spheres, the 6 atoms with dangling bonds on C's joining face keep 0.26 µB, of both signs, when it's bare, and 0.00 to 0.13 µB, of both signs, in the joined cell", "spin on the dangling bonds of its joining face lowers C's bare slab by 0.31 J/m², once it's relaxed again", "starting the dangling bonds with spin lowers the joined cell by 0.01 J/m²"], "notes_on_the_results": {"warnings": ["Alone, the slab of C has states deep in its gap, as a face that isn't fully reconstructed does. Its bare levels, the dipole and the work may therefore be far from a real surface's, and so may the line-up where the crystals hardly bond.", "The dangling bonds' spins were started only in the collinear ways that the method names, on structures that were found without them. r²SCAN often favours magnetism too much, and the real face may have none.", "The comparison with measurements had no search of the whole zone, and took every spin–orbit shift from r²SCAN, so it doesn't test how the edges of SrBi₂O₄ are found here."], "why_null": "Values of valence_offset_eV, conduction_offset_eV, work_of_separation_J_per_m2, shortest_distance_across_A, interface_dipole_eV, alignment and bonding that aren't known to be sound are left out."}, "run_times": ["structure search with the learned potential PET-MAD and D3 (100 atoms): 324 s on 16 vCPUs (AMD EPYC).", "r²SCAN+rVV10 potentials and edges of a bulk crystal in our DFT code, 2 runs (2 to 14 atoms): 7 to 9 s each on 16 vCPUs (AMD EPYC).", "HSE06 band edges of a bulk crystal in our DFT code, 2 runs (2 to 14 atoms): 4 to 13 s each on 16 vCPUs (AMD EPYC).", "r²SCAN+rVV10 relaxation of a slab in our DFT code, 3 runs (28 to 100 atoms): 70 to 913 s each on 16 vCPUs (Intel Xeon).", "r²SCAN+rVV10 single point of a slab in our DFT code, 3 runs (28 to 100 atoms): 12 to 82 s each on 16 vCPUs (AMD EPYC, Intel Xeon).", "r²SCAN+rVV10 single point of a slab, from further starts of its spins, in our DFT code, 3 runs (72 to 100 atoms): 26 to 103 s each on 16 vCPUs (AMD EPYC).", "r²SCAN+rVV10 relaxation of a slab, from further starts of its spins, in our DFT code (72 atoms): 491 s on 16 vCPUs (Intel Xeon).", "HSE06 band edges of C, at listed points and over the zone, in our DFT code (2 atoms): 6 s on 16 vCPUs (AMD EPYC).", "HSE06 band edges of SrBi₂O₄, at listed points and over the zone, in our DFT code (14 atoms): 15 s on 16 vCPUs (AMD EPYC).", "HSE06 band edges of SrBi₂O₄ over the zone, without and with spin–orbit coupling, each started from r²SCAN, in our DFT code (14 atoms): 300 s on 16 vCPUs (Intel Xeon)."]}